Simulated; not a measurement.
{"series": "Pairs of a vacancy of Ga with a defect on a site of Ga in zinc-blende GaAs, at the charge -2", "what_changes": "the partner", "about": "These values are gathered from the members' own records, and the series may have further members that aren't given here. A pair of members is compared in the methods that have both. The methods disagree on it if two put it in opposite orders, each by more than any stated margin, and it's otherwise too close to tell if one is within that margin. Signs are counted likewise. A percentage is null where the mean size is within the margin. Agreement between methods doesn't show that they're right.", "quantities": [{"quantity": "the relaxation volume with the Fermi level tied to the valence band's edge, in Å³", "methods_and_checks": ["Plane-wave PAW DFT, from supercells' stresses, with each method on its own lattice. Against measurements, and as a share of their mean size, HSE06 missed the volumes of 12 dopants in Si, Ge, GaAs and diamond by 20% on average, the pressure shifts of 16 levels in Si, Ge, GaAs and InP by 19%, and the traceless dipoles of 6 defects in Si and diamond by 26%, with every clear sign right. Most of those levels' shifts are largely the band's own. No other host was checked, and so no oxide or nitride."], "members": [{"member": "As on a site of Ga", "HSE06": -10.2, "DD-r²SCAN": -8.5, "r²SCAN": -9.0}, {"member": "Si on a site of Ga", "HSE06": -19.2, "DD-r²SCAN": -17.6, "r²SCAN": -18.2}, {"member": "Sn on a site of Ga", "HSE06": -5.9, "DD-r²SCAN": -4.3, "r²SCAN": -4.8}], "agreement": {"margin": 0.7, "all methods": {"on_each_member's_sign": {"agree": 3, "disagree": 0}, "on_each_pair's_order": {"agree": 3, "disagree": 0}}, "DD-r²SCAN against HSE06": {"on_each_member's_sign": {"agree": 3, "disagree": 0}, "on_each_pair's_order": {"agree": 3, "disagree": 0}, "mean_difference": 1.63, "mean_absolute_difference_as_percent_of_the_mean_size": 13.9, "mean_absolute_difference_in_changes_between_members_as_percent_of_their_mean_size": 0.8}, "r²SCAN against HSE06": {"on_each_member's_sign": {"agree": 3, "disagree": 0}, "on_each_pair's_order": {"agree": 3, "disagree": 0}, "mean_difference": 1.1, "mean_absolute_difference_as_percent_of_the_mean_size": 9.3, "mean_absolute_difference_in_changes_between_members_as_percent_of_their_mean_size": 1.5}}}]}